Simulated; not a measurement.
{"film": "amorphous Ga–Zn oxide (Ga:Zn = 1:2)", "defect": "one H in an oxygen vacancy", "series": "Single H atoms in oxygen vacancies in amorphous Ga–Zn oxide (Ga:Zn = 1:2), from site to site", "method": "Plane-wave PAW DFT in our DFT code, at the one k-point (¼, ¼, ¼) and at the film's own fixed lattice. r²SCAN found the structures, with the middle of a smooth cutoff at 330 eV in the searches and then at 540 eV. HSE06, DD-PBE0 and HISS are single points at those structures, at 510 eV. DD-PBE0 has 1/ε∞ = 0.302 of exact exchange, by the film's calculated ε∞, and HISS is a double range-separated hybrid. An even number of electrons was relaxed without spin, and then tested for a lower magnetic state in r²SCAN, but in the hybrids only at saddles with a narrow gap. \"HSE06, relaxed\" is no single point, but has each structure converged again in HSE06. At each charge DFT relaxed starting structures about the site, and for a full shell that stayed there a learned potential proposed more. The lowest form at the site was taken, which needn't be the lowest in the cell. Where hops were searched, it then settled, step by step, into any lower minimum that it reaches with its electrons kept, either over less than 0.2 eV or, if that minimum is no hop away, by a way no higher than its lowest hop. Values are for the settled form unless they say otherwise. Only forms with the H on metal were searched, and a hydroxyl beside trapped electrons may lie lower. Further electrons count as the defect's if a metal within 4.2 Å of the H has a good share of them, so their trap may be a new bond beside it. Some starts at −1 moved metals or an O by 1 to 3 Å to make room for one, and how fast such a form arises is unknown. The learned potential followed up only the first round of those starts, and only where that gave a new or lower form. A hop moves an O or H by over 1.5 Å to another site, or changes what an H is bonded to. It keeps any trapped electrons at every minimum and saddle on its way, and in r²SCAN has a barrier back of at least 0.15 eV. Its barrier is r²SCAN's highest saddle over the start, with no zero-point energy or correction for images. Where it has several, those within 0.1 eV of that one were tested too, and some lower ones, as where its prefactor is large. Its rate adds the waiting time over any of them that lengthens the wait by a quarter or more in some method. An untested one may still be the slowest. A rate is along that one way, and counts no time in any minimum but the start. A hop's end may fall further. A single hop may be undone, so these aren't the activation energies of diffusion. Climbing-image nudged elastic bands (NEBs) ran towards the likeliest neighbouring minima. A saddle was sought at each hump, and any that converged was relaxed down both sides, until saddles, or NEBs with no hump, joined the two ends, or a few rounds had run. The lowest hops found are given, with each sort of end in turn. Rates are from harmonic transition-state theory with quantum modes and no thermal expansion, times Skodje and Truhlar's tunnelling factor for a parabolic barrier. A prefactor is one saddle's rate divided by exp(−barrier/kT), so it includes the zero-point energy, which the barrier leaves out. Every method's rate has r²SCAN's prefactor, in which any other mode within 15 cm⁻¹ of zero counts as 15. The modes are the whole cell's, at the lower cutoff. Structures and charges are r²SCAN's. In, Ga and Zn count as bonded to O within 2.65, 2.35 and 2.5 Å, and to H within 2.45, 2.2 and 2.25. A bond to O is broken or made if it passes that by 0.15 Å on both sides. Coordinates are in Å from the O, the vacant site, the H or the middle of two H.", "film's_making": "The film is modelled by 7 cubic, periodic and stoichiometric cells of 156 atoms, with no surface and no hydrogen of their own. A learned potential cooled each from a melt, at 30 K/ps from 1,900 to 700 K, at no pressure. Most compositions were cooled more slowly, but those like this one then tend to crystallise. 1 more of this film's cells was dropped for beginning to crystallise. r²SCAN relaxed the cells to zero pressure, though a cube keeps a shear stress of about 1 GPa, and aged them: it put a vacancy (neutral, and +2) or a proton at each O, or a hydride beside each metal atom, relaxed, undid that and relaxed again, and kept any form that was over 0.04 eV lower with no O–O or metal–metal bond. A wider search can still find lower ones. A sputtered or ALD film isn't made so, and its structure may differ.", "known_errors": "At 34 sites r²SCAN's search was repeated with twice the effort and another seed. Of their 50 lowest barriers, 37 stayed within 0.05 eV. The rest moved by a median of 24%, and three several-fold, mostly as the defect began in another form. At the full cutoff and with opposite finite differences, 12 hops' r²SCAN prefactors moved by 0.08 of a decade (root mean square; 20%), but the harmonic approximation itself wasn't tested. Converged again in cells eight times as large, in r²SCAN at the lower cutoff, 61 barriers moved by 0.10 eV (root mean square; 12% of their mean), and most where the defect rearranges the film widely. Nine more had saddles whose filled level lay over r²SCAN's conduction edge or within 0.3 eV of it, and at least four of those ionised. Even with their electrons kept at the defect, the nine fell by 25% on average (17% in HSE06 at those structures), and two by over 75%. At the same structures, 31 r²SCAN barriers differed in VASP by 0.05 eV (root mean square; 6%). Against the RPA at the same structures, 36 barriers of defects with H were on average 12% lower in r²SCAN, and 7 to 8% in HSE06 and DD-PBE0, while HISS's scattered by 12%. For 24 of bare vacancies, the root mean square difference was 5% in HSE06 and DD-PBE0, 10% in r²SCAN and 14% in HISS.", "lab_check": "We found no measured barrier or rate that is known to be this defect's, so these values are unchecked. Models of films' anneals and transistors' drift that were built on like calculations have missed their tests against measurements.", "cell": {"atoms": "Ga24 Zn48 O84", "side_Å": 12.67, "film's_density_g/cm³": 5.14}, "site": "cell 5, site 138 (GaZn3), an O that was chosen at random, apart from its cell's others", "charges": [{"charge": "+1", "start": {"vacant_O_site_in_the_perfect_film": {"its_metals_(and_how_many_O_each_has)": "Ga at 1.90 Å (5 O), Zn at 1.96 Å (4 O), Zn at 2.02 Å (4 O), Zn at 2.12 Å (4 O)", "Bader_charge_e": -1.3, "electron's_potential_energy_over_the_mean_at_O_eV": -0.48}, "hydrogen_is": "H on metal", "hydrogen": [{"nearest_O_Å": 2.653, "its_metals": "Ga at 1.67 Å (4 O), Zn at 1.97 Å (3 O)", "Bader_charge_e": -0.47}]}, "search": "66 relaxations at neighbouring places, 33 NEBs and 33 saddles", "hops": [{"hop": "H moves among the metals", "saddles_on_the_way": 3, "H_moves_Å": [4.52], "film's_change": {"furthest_move": "Zn by 2.18 Å", "move_over_0.5_Å": "6 Zn and 5 O", "bonds_broken": "7 Zn–O", "bonds_made": "3 Zn–O"}, "saddle": {"its_unstable_mode_moves_most": "H", "hydrogen": [{"nearest_O_Å": 2.572, "its_metals": "Zn at 1.53 Å (2 O)", "Bader_charge_e": -0.34}], "atoms_within_3.5_Å_of_the_moving_H_xyz": "H 0.00 0.00 0.00; Zn -0.74 0.73 1.11; O -1.37 -1.55 -1.52; O 0.66 1.57 2.24; O 1.43 -0.52 -2.50; Zn 1.39 -2.31 1.27; Ga -0.29 -1.02 -2.86; O 0.75 -1.39 2.82; O -2.37 1.24 1.86; Ga 2.27 2.18 1.48", "imaginary_wavenumber_cm⁻¹": 84}, "end": {"hydrogen_is": "H on metal", "hydrogen": [{"nearest_O_Å": 2.636, "its_metals": "Zn at 1.66 Å (3 O), Zn at 1.73 Å (3 O)", "Bader_charge_e": -0.4}]}, "end_over_the_start_eV": {"r²SCAN": 0.9, "HSE06": 0.85, "DD-PBE0": 0.84, "HISS": 0.79, "HSE06, relaxed": 0.85}, "barrier_eV": {"r²SCAN": 1.21, "HSE06": 1.15, "DD-PBE0": 1.14, "HISS": 1.04, "HSE06, relaxed": 1.15}, "barrier's_range_across_methods": {"eV": 0.17, "percent_of_their_mean": 15}, "zero-point_change_eV": 0.04, "rates": {"100 °C": {"prefactor_THz": 58.0, "log10_of_the_rate_per_second": {"r²SCAN": -2.6, "HSE06": -1.7, "DD-PBE0": -1.7, "HISS": -0.2, "HSE06, relaxed": -1.7}, "range_in_decades": 2.3, "H's_rate_over_D's": 1.0}, "250 °C": {"prefactor_THz": 93.0, "log10_of_the_rate_per_second": {"r²SCAN": 2.3, "HSE06": 2.9, "DD-PBE0": 3.0, "HISS": 4.0, "HSE06, relaxed": 2.9}, "range_in_decades": 1.7, "H's_rate_over_D's": 1.0}, "400 °C": {"prefactor_THz": 120.0, "log10_of_the_rate_per_second": {"r²SCAN": 5.0, "HSE06": 5.5, "DD-PBE0": 5.5, "HISS": 6.3, "HSE06, relaxed": 5.5}, "range_in_decades": 1.3, "H's_rate_over_D's": 1.0}}}, {"hop": "from H on metal to a hydroxyl", "saddles_on_the_way": 2, "H_moves_Å": [2.34], "film's_change": {"furthest_move": "Zn by 0.85 Å", "move_over_0.5_Å": "3 Zn and 2 O", "bonds_broken": "1 Ga–O and 2 Zn–O", "bonds_made": "1 Ga–O and 1 Zn–O"}, "saddle": {"its_unstable_mode_moves_most": "H", "hydrogen": [{"nearest_O_Å": 1.343, "next_O_Å": 2.71, "between_those_O_Å": 3.01, "nearest_O's_metals": "Ga at 1.90 Å (4 O), Zn at 1.99 Å (4 O), Zn at 2.05 Å (4 O)", "its_metals": "Zn at 1.91 Å (3 O), Zn at 1.98 Å (3 O)", "Bader_charge_e": 0.07}], "atoms_within_3.5_Å_of_the_moving_H_xyz": "H 0.00 0.00 0.00; O -0.94 -0.06 -0.96; Zn 0.43 -0.23 1.85; Zn 1.77 0.89 -0.11; Ga -1.65 1.59 -0.33; Zn 0.11 -0.49 -2.59; O 1.90 0.19 -1.92; Zn -2.73 -0.99 -0.57; O -1.08 -1.05 2.64; O -3.14 0.77 0.37; Zn 0.54 2.77 1.73; O -1.28 2.93 0.93", "imaginary_wavenumber_cm⁻¹": 1277}, "end": {"hydrogen_is": "a hydroxyl", "hydrogen": [{"nearest_O_Å": 0.97, "next_O_Å": 2.83, "between_those_O_Å": 3.56, "nearest_O's_metals": "Zn at 1.95 Å (4 O), Zn at 2.00 Å (4 O)", "Bader_charge_e": 0.57}], "trapped_electrons": {"of_the_highest_filled_level": "Ga with 3 O has 14% (and gains 0.60 e), Zn with 3 O has 12% (and gains 0.35 e), Zn with 3 O has 11% (and gains 0.30 e)", "closest_of_those_metals": "Zn–Zn at 2.83 Å, against 3.32 in the perfect film"}}, "end_over_the_start_eV": {"r²SCAN": 0.52, "HSE06": 0.43, "DD-PBE0": 0.49, "HISS": 0.61, "HSE06, relaxed": 0.43}, "barrier_eV": {"r²SCAN": 1.22, "HSE06": 1.21, "DD-PBE0": 1.3, "HISS": 1.42, "HSE06, relaxed": 1.21}, "barrier's_range_across_methods": {"eV": 0.21, "percent_of_their_mean": 16}, "zero-point_change_eV": -0.07, "rates": {"100 °C": {"prefactor_THz": 5000.0, "log10_of_the_rate_per_second": {"r²SCAN": -0.7, "HSE06": -0.7, "DD-PBE0": -1.9, "HISS": -3.4, "HSE06, relaxed": -0.6}, "range_in_decades": 2.8, "H's_rate_over_D's": 3.8}, "250 °C": {"prefactor_THz": 1800.0, "log10_of_the_rate_per_second": {"r²SCAN": 3.5, "HSE06": 3.6, "DD-PBE0": 2.7, "HISS": 1.6, "HSE06, relaxed": 3.6}, "range_in_decades": 2.0, "H's_rate_over_D's": 2.1}, "400 °C": {"prefactor_THz": 1200.0, "log10_of_the_rate_per_second": {"r²SCAN": 6.0, "HSE06": 6.0, "DD-PBE0": 5.4, "HISS": 4.5, "HSE06, relaxed": 6.0}, "range_in_decades": 1.6, "H's_rate_over_D's": 1.8}}, "notes": ["Its prefactor is unusually large, as the modes are much softer at the saddle. The harmonic rate may be too high, or another of its saddles may limit it."]}, {"hop": "from H on metal to a hydroxyl", "saddles_on_the_way": 1, "H_moves_Å": [2.08], "film's_change": {"furthest_move": "Zn by 0.85 Å", "move_over_0.5_Å": "3 Zn and 1 O", "bonds_broken": "1 Ga–O", "bonds_made": "3 Zn–O"}, "saddle": {"its_unstable_mode_moves_most": "H", "hydrogen": [{"nearest_O_Å": 1.416, "next_O_Å": 2.63, "between_those_O_Å": 2.94, "nearest_O's_metals": "Zn at 1.95 Å (5 O), Zn at 1.97 Å (4 O), Zn at 2.03 Å (4 O)", "its_metals": "Ga at 1.67 Å (3 O)", "Bader_charge_e": 0.01}], "atoms_within_3.5_Å_of_the_moving_H_xyz": "H 0.00 0.00 0.00; O -0.62 1.18 0.48; Ga -0.71 -0.97 -1.16; Zn 0.86 1.34 1.74; O -1.15 0.47 -2.32; Zn -0.83 2.23 -1.24; O -2.36 -1.39 -0.22; Zn -1.99 0.63 1.79; Zn 2.73 -0.84 -1.03; O 1.39 -0.38 2.68; Zn 0.88 -2.14 2.04; O 2.85 1.04 -0.86", "imaginary_wavenumber_cm⁻¹": 1215}, "end": {"hydrogen_is": "a hydroxyl", "hydrogen": [{"nearest_O_Å": 0.979, "next_O_Å": 2.48, "between_those_O_Å": 2.91, "nearest_O's_metals": "Zn at 2.04 Å (4 O), Zn at 2.06 Å (5 O), Zn at 2.13 Å (4 O)", "Bader_charge_e": 0.5}], "trapped_electrons": {"of_the_highest_filled_level": "Ga with 3 O has 18% (and gains 0.87 e), Zn with 3 O has 10% (and gains 0.23 e), Zn with 3 O has 7% (and gains 0.16 e)", "closest_of_those_metals": "Ga–Zn at 2.95 Å, against 3.40 in the perfect film"}}, "end_over_the_start_eV": {"r²SCAN": 0.92, "HSE06": 0.87, "DD-PBE0": 0.97, "HISS": 1.19, "HSE06, relaxed": 0.87}, "barrier_eV": {"r²SCAN": 1.62, "HSE06": 1.7, "DD-PBE0": 1.78, "HISS": 1.96, "HSE06, relaxed": 1.7}, "barrier's_range_across_methods": {"eV": 0.34, "percent_of_their_mean": 19}, "zero-point_change_eV": -0.07, "rates": {"100 °C": {"prefactor_THz": 130.0, "log10_of_the_rate_per_second": {"r²SCAN": -7.8, "HSE06": -8.8, "DD-PBE0": -10.0, "HISS": -12.4, "HSE06, relaxed": -8.8}, "range_in_decades": 4.6, "H's_rate_over_D's": 2.9}, "250 °C": {"prefactor_THz": 50.0, "log10_of_the_rate_per_second": {"r²SCAN": -1.9, "HSE06": -2.6, "DD-PBE0": -3.5, "HISS": -5.2, "HSE06, relaxed": -2.7}, "range_in_decades": 3.3, "H's_rate_over_D's": 1.9}, "400 °C": {"prefactor_THz": 36.0, "log10_of_the_rate_per_second": {"r²SCAN": 1.4, "HSE06": 0.9, "DD-PBE0": 0.2, "HISS": -1.1, "HSE06, relaxed": 0.8}, "range_in_decades": 2.6, "H's_rate_over_D's": 1.6}}}]}], "note_on_the_runs": "A run of rough relaxations has up to four, with the time of all and the steps of the longest.", "run_times": ["rough r²SCAN relaxations of a search, in our DFT code, 21 runs (156 atoms): 372 to 2,622 s each on 4 vCPUs (AMD EPYC, Intel Xeon).", "rough r²SCAN bands, with their saddles and descents, in our DFT code, 31 runs (156 atoms): 125 to 11,927 s each on 4 vCPUs (AMD EPYC, Intel Xeon).", "rough r²SCAN bands, with their saddles and descents, in our DFT code, 2 runs (156 atoms): 12 to 48 s each on one H100.", "r²SCAN saddle search and single point, in our DFT code, 3 runs (156 atoms): 167 to 687 s each on 8 vCPUs (AMD EPYC, Intel Xeon).", "single points in HSE06, DD-PBE0, HISS, with the search for lower states, in our DFT code, 3 runs (156 atoms): 511 to 1,756 s each on 16 vCPUs (AMD EPYC 9R45, Intel Xeon 6975P-C, Intel Xeon Platinum 8259CL).", "HSE06 saddle search and single point, in our DFT code (156 atoms): 33 s on one H100.", "r²SCAN relaxation and single point, in our DFT code, 3 runs (156 atoms): 142 to 162 s each on 8 vCPUs (AMD EPYC).", "single points in HSE06, DD-PBE0, HISS, with the search for lower states, in our DFT code, 3 runs (156 atoms): 38 to 50 s each on one H100.", "HSE06 relaxation and single point, in our DFT code, 2 runs (156 atoms): 738 to 749 s each on 16 vCPUs (AMD EPYC 9755).", "the whole cell's rough r²SCAN force constants, by finite differences, in our DFT code, 3 runs (156 atoms): 2,393 to 6,384 s each on 16 vCPUs (AMD EPYC, AMD EPYC 9755, AMD EPYC 9R45).", "HSE06 saddle search and single point, in our DFT code, 2 runs (156 atoms): 457 to 1,464 s each on 16 vCPUs (AMD EPYC 9755, AMD EPYC 9R45).", "HSE06 relaxation and single point, in our DFT code (156 atoms): 21 s on one H100.", "the whole cell's rough r²SCAN force constants, by finite differences, in our DFT code (156 atoms): 153 s on one H100."]}